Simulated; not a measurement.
{"material": "Amm2 KNbO₃(010) on Fm-3m HfO₂(110)", "family": "junctions of semiconductors and insulators", "design": {"substrate": "HfO2 Fm-3m", "film": "KNbO3", "fit": 1}, "method": "One abrupt interface between two stoichiometric slabs in vacuum, at 0 K, with the film strained to the substrate. Indices are on the axes of each space group's standard setting. Each crystal was relaxed beforehand in r²SCAN+rVV10 in VASP. The learned potential PET-MAD ranked its faces and endings, and with D3 chose the arrangement, and but for magnetic metals and some other magnets set the film's thinning and inner displacements and each slab's far face, which DFT holds as they are. r²SCAN+rVV10 in our DFT code (PAW, 480 eV, dipole correction) relaxed up to 6 Å on each side of the interface, and the same atoms of each slab alone, for up to three pairs of endings. The values are those of the pair with the highest work of separation less the cost of its two cuts, which is the potential's less what the bare slabs gain in DFT. Band edges are those of the unstrained bulk crystals in HSE06, plus any spin–orbit shift from r²SCAN in VASP, lined up by the atoms' potentials in each slab's middle, and followed to the interface along any field there.", "check_against_measurements": {"summary": "The valence offsets were compared with published measurements on 103 pairs, whatever face was measured, and the conduction offsets on 40, many of them derived from measured gaps. They were 0.91 and 0.93 eV off (root mean square). Half of the valence offsets were within 0.38 eV, but 19 missed by over 1 eV, and the worst by 3.9 eV. Sorted afterwards, those with a face that is said to be made neutral by a partly filled plane, or with a warning of a field, did no better than predicting no change, and those with a gap of over 6 eV were about 1.2 eV off. The work and the dipole are unchecked. About a fifth of the library was added after this comparison: most of its magnets, ordered alloys and semimetals, every crystal of over 24 atoms, and those with Pr, Nd or a noble gas.", "properties": {"valence offset": {"bar": "missed, with a mean error in a change of 0.92 eV, against a bar of 0.35 and 1.76 for predicting no change", "least_change_taken_as_resolved": "0.95 eV"}, "conduction offset": {"bar": "missed, with a mean error in a change of 0.70 eV, against a bar of 0.35 and 1.42 for predicting no change", "least_change_taken_as_resolved": "0.95 eV"}}}, "known_limit": "Our DFT code often warns that a k-mesh, which is shifted off Γ, lacks the crystal's symmetry. For 107 bulk crystals with that warning, the HSE06 gaps were within 0.1 eV of VASP's. Its effect on the slabs is untested.", "warnings": ["Nothing tests how far the two crystals would react in time, or whether this interface could be grown. Other faces, endings or oxygen contents can give very different values."], "caution": "Some of these results are doubtful; see the notes after them.", "substrate": {"formula": "HfO2", "space_group": "Fm-3m", "lattice_lengths_A": [5.038, 5.038, 5.038], "face": "(110)", "cells_in_the_ending": 1, "outer_planes_before_relaxing": "HfO₂, HfO₂ at 1.8 Å", "on_the_relaxed_bare_face": "each element's outermost atom lies at a depth of 0.0 Å for O and 0.3 Å for Hf", "hse06_gap_eV": 5.43, "r2scan_rvv10_gap_without_spin_orbit_coupling_eV": 4.29, "spin_orbit_coupling_included": true, "bare_ionisation_energy_eV": 6.62, "bare_electron_affinity_eV": 1.18}, "film": {"formula": "KNbO3", "space_group": "Amm2", "lattice_lengths_A": [3.965, 5.683, 5.701], "face": "(010)", "cells_in_the_ending": 1, "outer_planes_before_relaxing": "O, KNbO at 1.4 Å, O₂ at 2.8 Å (the cut goes through a plane of O₂, and leaves it partly filled, with O)", "on_the_relaxed_bare_face": "each element's outermost atom lies at a depth of 0.0 Å for O, 0.9 Å for K and 1.4 Å for Nb", "note": "The lattice lengths are the unstrained crystal's, and the bare levels the strained film's.", "hse06_gap_eV": 3.29, "r2scan_rvv10_gap_without_spin_orbit_coupling_eV": 2.38, "spin_orbit_coupling_included": true, "bare_ionisation_energy_eV": 7.75, "bare_electron_affinity_eV": 4.46}, "fit": "3 cells of KNbO₃(010) on 4 of HfO₂(110), with [10-1] along [1-10], in 71.8 Å² and 237 atoms; the film is strained by +3.7% and +2.0% in the plane and −1.5% along its normal", "values": {"valence_offset_eV": -0.84, "conduction_offset_eV": -2.98, "work_of_separation_J_per_m2": 1.75, "shortest_distance_across_A": 1.92, "interface_dipole_eV": 0.29, "alignment": "staggered (type II), with the lower conduction edge in KNbO₃ and the higher valence edge in HfO₂"}, "standard_errors": {}, "definitions": {"valence_offset_eV": "The film's valence edge less the substrate's.", "conduction_offset_eV": "The film's conduction edge less the substrate's.", "work_of_separation_J_per_m2": "The energy to part the interface into two relaxed slabs, with the film still strained.", "shortest_distance_across_A": "The shortest distance between an atom of the substrate and one of the film.", "interface_dipole_eV": "How far joining raises the film's levels against the substrate's, from where a common vacuum level puts them."}, "search": ["the learned potential PET-MAD, with D3's dispersion, relaxed 32 placings, and has a work of separation of 1.75 J/m² for this one", "HfO₂ ends, before relaxing and in one cell of its face, in HfO₂, HfO₂ at 1.8 Å", "KNbO₃ ends, before relaxing and in one cell of its face, in O, KNbO at 1.4 Å, O₂ at 2.8 Å (the cut goes through a plane of O₂, and leaves it partly filled, with O)"], "other_endings": [], "bonding": "shortest distance across 1.92 Å (Nb–O, the film's atom first); contacts within 1.17 times their covalent radii and 0.7 Å of both atoms' shortest: Nb–O 1.4 per nm² at 1.92 Å, O–Hf 4.2 per nm² at 2.05–2.09 Å, K–O 4.2 per nm² at 2.91–3.06 Å", "structure": {"cell_A": [[7.125, 0.0, 0.0], [0.0, 10.076, 0.0], [0.0, 0.0, 53.76]], "symbols": "Hf O O Hf O O Hf O O Hf O O Hf O O Hf O O Hf O O Hf O O Hf O O Hf O O Hf O O Hf O O Hf O O Hf O O Hf O O Hf O O Hf O O Hf O O Hf O O Hf O O Hf O O Hf O O Hf O O Hf O O Hf O O Hf O O Hf O O Hf O O Hf O O Hf O O Hf O O Hf O O Hf O O Hf O O Hf O O Hf O O Hf O O Hf O O Hf O O Hf O O Hf O O Hf O O Hf O O Hf O O O K Nb O O O K Nb O O O K Nb O O O K Nb O O O K Nb O O O K Nb O O O K Nb O O O K Nb O O O K Nb O O O K Nb O O O K Nb O O O K Nb O O O K Nb O O O K Nb O O O K Nb O O O K Nb O O O K Nb O O O K Nb O O O K Nb O O O K Nb O O O K Nb O O", "substrate_atoms": 132, "positions_from_the_learned_potential_A": [[3.56, 10.07, 7.6], [1.78, 1.21, 7.35], [1.78, 3.82, 7.34], [1.78, 2.52, 9.0], [3.56, 3.76, 9.17], [0.0, 1.26, 9.17], [7.12, 0.0, 11.02], [1.78, 1.26, 10.95], [1.78, 3.78, 10.95], [1.78, 2.52, 12.73], [0.0, 3.78, 12.73], [3.56, 1.26, 12.73], [0.0, 0.0, 14.52], [1.78, 1.26, 14.52], [1.78, 3.78, 14.52], [1.78, 2.52, 16.3], [0.0, 3.78, 16.3], [0.0, 1.26, 16.3], [0.0, 0.0, 18.08], [1.78, 1.26, 18.08], [1.78, 3.78, 18.08], [1.78, 2.52, 19.86], [0.0, 3.78, 19.86], [0.0, 1.26, 19.86], [0.03, 10.06, 21.6], [1.8, 1.03, 21.44], [1.78, 3.61, 21.86], [1.72, 2.67, 23.8], [6.92, 3.89, 23.7], [0.11, 1.41, 23.27], [7.08, 0.13, 25.14], [1.45, 1.47, 25.45], [1.85, 4.05, 25.3], [3.56, 5.03, 7.6], [1.78, 6.25, 7.35], [1.78, 8.86, 7.34], [1.78, 7.55, 9.0], [3.56, 8.8, 9.17], [0.0, 6.3, 9.17], [7.12, 5.04, 11.02], [1.78, 6.3, 10.95], [1.78, 8.82, 10.95], [1.78, 7.56, 12.73], [0.0, 8.82, 12.73], [3.56, 6.3, 12.73], [0.0, 5.04, 14.52], [1.78, 6.3, 14.52], [1.78, 8.82, 14.52], [1.78, 7.56, 16.3], [0.0, 8.82, 16.3], [0.0, 6.3, 16.3], [0.0, 5.04, 18.08], [1.78, 6.3, 18.08], [1.78, 8.82, 18.08], [1.78, 7.56, 19.86], [0.0, 8.82, 19.86], [0.0, 6.3, 19.86], [0.02, 5.07, 21.65], [1.8, 6.05, 21.43], [1.7, 8.63, 21.7], [1.77, 7.81, 23.65], [7.04, 8.96, 23.53], [0.17, 6.46, 23.35], [0.1, 5.28, 25.15], [1.71, 6.53, 25.47], [1.88, 9.1, 25.2], [0.0, 10.07, 7.6], [5.34, 1.21, 7.35], [5.34, 3.82, 7.34], [5.35, 2.52, 9.0], [0.0, 3.76, 9.17], [3.56, 1.26, 9.17], [3.56, 0.0, 11.02], [5.34, 1.26, 10.95], [5.34, 3.78, 10.95], [5.34, 2.52, 12.73], [3.56, 3.78, 12.73], [7.12, 1.26, 12.73], [3.56, 0.0, 14.52], [5.34, 1.26, 14.52], [5.34, 3.78, 14.52], [5.34, 2.52, 16.3], [3.56, 3.78, 16.3], [3.56, 1.26, 16.3], [3.56, 0.0, 18.08], [5.34, 1.26, 18.08], [5.34, 3.78, 18.08], [5.34, 2.52, 19.86], [3.56, 3.78, 19.86], [3.56, 1.26, 19.86], [3.51, 10.04, 21.56], [5.28, 1.13, 21.71], [5.37, 3.66, 21.61], [5.34, 2.45, 23.34], [3.85, 3.97, 23.68], [3.41, 1.45, 23.5], [3.6, 0.18, 25.11], [5.46, 1.45, 25.15], [6.53, 4.5, 26.93], [0.0, 5.03, 7.6], [5.34, 6.25, 7.35], [5.34, 8.86, 7.34], [5.35, 7.55, 9.0], [0.0, 8.8, 9.17], [3.56, 6.3, 9.17], [3.56, 5.04, 11.02], [5.34, 6.3, 10.95], [5.34, 8.82, 10.95], [5.34, 7.56, 12.73], [3.56, 8.82, 12.73], [7.12, 6.3, 12.73], [3.56, 5.04, 14.52], [5.34, 6.3, 14.52], [5.34, 8.82, 14.52], [5.34, 7.56, 16.3], [3.56, 8.82, 16.3], [3.56, 6.3, 16.3], [3.56, 5.04, 18.08], [5.34, 6.3, 18.08], [5.34, 8.82, 18.08], [5.34, 7.56, 19.86], [3.56, 8.82, 19.86], [3.56, 6.3, 19.86], [3.55, 5.02, 21.65], [5.32, 6.17, 21.75], [5.4, 8.68, 21.62], [5.31, 7.66, 23.5], [3.58, 8.98, 23.34], [3.37, 6.5, 23.44], [3.43, 5.39, 25.16], [5.38, 6.13, 24.96], [5.12, 8.9, 25.23], [2.06, 2.31, 46.42], [4.33, 8.37, 45.47], [3.01, 1.82, 45.01], [2.0, 9.89, 45.07], [1.95, 2.42, 43.62], [4.42, 0.63, 43.9], [1.89, 0.04, 42.3], [5.42, 0.17, 42.37], [6.59, 1.59, 42.35], [4.28, 0.76, 40.96], [1.9, 2.44, 40.97], [4.23, 8.45, 39.56], [3.02, 1.86, 39.56], [1.86, 9.99, 39.56], [1.9, 2.44, 38.16], [4.28, 0.76, 38.17], [1.86, 0.06, 36.77], [5.4, 0.18, 36.77], [6.61, 1.59, 36.76], [4.28, 0.76, 35.37], [1.9, 2.44, 35.37], [4.23, 8.45, 33.97], [3.02, 1.86, 33.97], [1.86, 9.99, 33.97], [1.92, 2.45, 32.55], [4.26, 0.77, 32.62], [1.86, 0.08, 31.28], [5.44, 0.17, 31.3], [6.57, 1.62, 31.22], [4.25, 0.84, 29.87], [1.7, 2.5, 29.59], [4.25, 8.41, 27.99], [3.18, 1.7, 28.6], [1.86, 9.96, 28.72], [3.67, 0.79, 27.06], [4.43, 5.67, 46.42], [6.7, 1.65, 45.47], [5.38, 5.18, 45.01], [4.37, 3.18, 45.07], [4.33, 5.78, 43.62], [6.8, 3.98, 43.9], [4.26, 3.4, 42.3], [0.67, 3.53, 42.37], [1.84, 4.95, 42.35], [6.65, 4.12, 40.96], [4.28, 5.8, 40.97], [6.61, 1.74, 39.56], [5.4, 5.22, 39.56], [4.23, 3.27, 39.56], [4.28, 5.8, 38.16], [6.65, 4.12, 38.17], [4.23, 3.42, 36.77], [0.65, 3.54, 36.77], [1.86, 4.95, 36.76], [6.65, 4.12, 35.37], [4.28, 5.8, 35.37], [6.61, 1.74, 33.97], [5.4, 5.22, 33.97], [4.23, 3.27, 33.97], [4.25, 5.85, 32.6], [6.63, 4.13, 32.53], [4.23, 3.5, 31.19], [0.61, 3.54, 31.1], [1.8, 4.95, 31.13], [6.57, 4.18, 29.74], [4.22, 5.87, 29.85], [6.59, 2.0, 27.89], [5.41, 5.26, 28.31], [4.18, 3.25, 28.43], [3.99, 5.66, 27.14], [6.81, 9.03, 46.42], [1.95, 5.01, 45.47], [0.63, 8.54, 45.01], [6.75, 6.53, 45.07], [6.7, 9.14, 43.62], [2.05, 7.34, 43.9], [6.64, 6.76, 42.3], [3.04, 6.88, 42.37], [4.22, 8.31, 42.35], [1.9, 7.48, 40.96], [6.65, 9.15, 40.97], [1.86, 5.1, 39.56], [0.65, 8.58, 39.56], [6.61, 6.63, 39.56], [6.65, 9.16, 38.16], [1.9, 7.48, 38.17], [6.61, 6.78, 36.77], [3.02, 6.9, 36.77], [4.23, 8.31, 36.76], [1.9, 7.48, 35.37], [6.65, 9.15, 35.37], [1.86, 5.1, 33.97], [0.65, 8.58, 33.97], [6.61, 6.63, 33.97], [6.58, 9.21, 32.6], [1.82, 7.52, 32.5], [6.58, 6.75, 31.19], [3.04, 6.9, 31.07], [4.14, 8.38, 31.15], [1.87, 7.41, 29.62], [6.53, 9.21, 29.89], [1.79, 5.04, 28.32], [0.57, 8.67, 28.57], [6.48, 6.81, 28.38], [6.92, 9.44, 27.08]], "relaxed_positions_A": [[3.56, 10.07, 7.6], [1.78, 1.21, 7.35], [1.78, 3.82, 7.34], [1.78, 2.52, 9.0], [3.56, 3.76, 9.17], [0.0, 1.26, 9.17], [7.12, 0.0, 11.02], [1.78, 1.26, 10.95], [1.78, 3.78, 10.95], [1.78, 2.52, 12.73], [0.0, 3.78, 12.73], [3.56, 1.26, 12.73], [0.0, 0.0, 14.52], [1.78, 1.26, 14.52], [1.78, 3.78, 14.52], [1.78, 2.52, 16.3], [0.0, 3.78, 16.3], [0.0, 1.26, 16.3], [0.0, 0.0, 18.08], [1.78, 1.26, 18.08], [1.78, 3.78, 18.08], [1.78, 2.52, 19.86], [0.0, 3.78, 19.86], [0.0, 1.26, 19.86], [0.02, 10.06, 21.61], [1.8, 1.02, 21.45], [1.77, 3.6, 21.88], [1.7, 2.66, 23.82], [6.91, 3.89, 23.72], [0.1, 1.4, 23.27], [7.08, 0.13, 25.15], [1.35, 1.54, 25.51], [1.86, 4.08, 25.29], [3.56, 5.03, 7.6], [1.78, 6.25, 7.35], [1.78, 8.86, 7.34], [1.78, 7.55, 9.0], [3.56, 8.8, 9.17], [0.0, 6.3, 9.17], [7.12, 5.04, 11.02], [1.78, 6.3, 10.95], [1.78, 8.82, 10.95], [1.78, 7.56, 12.73], [0.0, 8.82, 12.73], [3.56, 6.3, 12.73], [0.0, 5.04, 14.52], [1.78, 6.3, 14.52], [1.78, 8.82, 14.52], [1.78, 7.56, 16.3], [0.0, 8.82, 16.3], [0.0, 6.3, 16.3], [0.0, 5.04, 18.08], [1.78, 6.3, 18.08], [1.78, 8.82, 18.08], [1.78, 7.56, 19.86], [0.0, 8.82, 19.86], [0.0, 6.3, 19.86], [0.03, 5.06, 21.65], [1.81, 6.04, 21.43], [1.71, 8.62, 21.71], [1.77, 7.83, 23.66], [7.02, 8.96, 23.53], [0.2, 6.46, 23.34], [0.11, 5.29, 25.15], [1.71, 6.56, 25.48], [1.87, 9.15, 25.17], [0.0, 10.07, 7.6], [5.34, 1.21, 7.35], [5.34, 3.82, 7.34], [5.35, 2.52, 9.0], [0.0, 3.76, 9.17], [3.56, 1.26, 9.17], [3.56, 0.0, 11.02], [5.34, 1.26, 10.95], [5.34, 3.78, 10.95], [5.34, 2.52, 12.73], [3.56, 3.78, 12.73], [7.12, 1.26, 12.73], [3.56, 0.0, 14.52], [5.34, 1.26, 14.52], [5.34, 3.78, 14.52], [5.34, 2.52, 16.3], [3.56, 3.78, 16.3], [3.56, 1.26, 16.3], [3.56, 0.0, 18.08], [5.34, 1.26, 18.08], [5.34, 3.78, 18.08], [5.34, 2.52, 19.86], [3.56, 3.78, 19.86], [3.56, 1.26, 19.86], [3.5, 10.03, 21.57], [5.27, 1.12, 21.72], [5.37, 3.64, 21.61], [5.33, 2.46, 23.34], [3.87, 3.98, 23.69], [3.39, 1.46, 23.51], [3.64, 0.17, 25.11], [5.44, 1.44, 25.15], [6.54, 4.51, 26.93], [0.0, 5.03, 7.6], [5.34, 6.25, 7.35], [5.34, 8.86, 7.34], [5.35, 7.55, 9.0], [0.0, 8.8, 9.17], [3.56, 6.3, 9.17], [3.56, 5.04, 11.02], [5.34, 6.3, 10.95], [5.34, 8.82, 10.95], [5.34, 7.56, 12.73], [3.56, 8.82, 12.73], [7.12, 6.3, 12.73], [3.56, 5.04, 14.52], [5.34, 6.3, 14.52], [5.34, 8.82, 14.52], [5.34, 7.56, 16.3], [3.56, 8.82, 16.3], [3.56, 6.3, 16.3], [3.56, 5.04, 18.08], [5.34, 6.3, 18.08], [5.34, 8.82, 18.08], [5.34, 7.56, 19.86], [3.56, 8.82, 19.86], [3.56, 6.3, 19.86], [3.55, 5.02, 21.66], [5.32, 6.16, 21.76], [5.4, 8.67, 21.62], [5.32, 7.65, 23.49], [3.61, 8.98, 23.34], [3.36, 6.51, 23.43], [3.44, 5.4, 25.15], [5.39, 6.13, 24.95], [5.12, 8.88, 25.25], [2.06, 2.31, 46.41], [4.33, 8.37, 45.46], [3.01, 1.82, 45.0], [2.0, 9.89, 45.05], [1.95, 2.42, 43.61], [4.42, 0.63, 43.89], [1.89, 0.04, 42.29], [5.42, 0.17, 42.36], [6.59, 1.6, 42.34], [4.28, 0.77, 40.95], [1.9, 2.44, 40.95], [4.23, 8.46, 39.55], [3.02, 1.86, 39.55], [1.86, 9.99, 39.55], [1.9, 2.44, 38.15], [4.28, 0.76, 38.16], [1.86, 0.06, 36.75], [5.4, 0.18, 36.75], [6.61, 1.6, 36.75], [4.28, 0.77, 35.36], [1.9, 2.44, 35.36], [4.23, 8.46, 33.96], [3.02, 1.86, 33.96], [1.86, 9.99, 33.95], [1.91, 2.46, 32.54], [4.24, 0.78, 32.61], [1.86, 0.09, 31.28], [5.43, 0.17, 31.29], [6.56, 1.62, 31.22], [4.25, 0.85, 29.86], [1.7, 2.52, 29.59], [4.27, 8.41, 28.0], [3.17, 1.7, 28.59], [1.83, 9.98, 28.72], [3.65, 0.78, 27.06], [4.43, 5.67, 46.41], [6.7, 1.65, 45.46], [5.38, 5.18, 45.0], [4.37, 3.18, 45.05], [4.33, 5.78, 43.61], [6.8, 3.99, 43.89], [4.26, 3.4, 42.29], [0.67, 3.53, 42.36], [1.84, 4.96, 42.34], [6.65, 4.12, 40.95], [4.28, 5.8, 40.95], [6.61, 1.74, 39.55], [5.4, 5.22, 39.55], [4.23, 3.27, 39.55], [4.28, 5.8, 38.15], [6.65, 4.12, 38.16], [4.23, 3.42, 36.75], [0.65, 3.54, 36.75], [1.86, 4.95, 36.75], [6.65, 4.12, 35.36], [4.28, 5.8, 35.36], [6.61, 1.74, 33.96], [5.4, 5.22, 33.96], [4.23, 3.27, 33.95], [4.24, 5.86, 32.6], [6.62, 4.14, 32.53], [4.23, 3.52, 31.18], [0.62, 3.54, 31.1], [1.8, 4.96, 31.14], [6.56, 4.18, 29.75], [4.22, 5.88, 29.85], [6.61, 1.99, 27.89], [5.42, 5.25, 28.3], [4.17, 3.25, 28.41], [4.01, 5.68, 27.13], [6.81, 9.03, 46.41], [1.95, 5.01, 45.46], [0.63, 8.54, 45.0], [6.75, 6.54, 45.05], [6.7, 9.14, 43.61], [2.05, 7.34, 43.89], [6.64, 6.76, 42.29], [3.04, 6.89, 42.36], [4.22, 8.31, 42.34], [1.9, 7.48, 40.95], [6.65, 9.16, 40.95], [1.86, 5.1, 39.55], [0.65, 8.58, 39.55], [6.61, 6.63, 39.55], [6.65, 9.16, 38.15], [1.9, 7.48, 38.16], [6.61, 6.78, 36.75], [3.02, 6.9, 36.75], [4.23, 8.31, 36.75], [1.9, 7.48, 35.36], [6.65, 9.16, 35.36], [1.86, 5.1, 33.96], [0.65, 8.58, 33.96], [6.61, 6.63, 33.95], [6.58, 9.22, 32.59], [1.81, 7.53, 32.5], [6.57, 6.76, 31.18], [3.04, 6.9, 31.07], [4.15, 8.39, 31.15], [1.88, 7.43, 29.62], [6.52, 9.21, 29.88], [1.8, 5.04, 28.31], [0.57, 8.66, 28.58], [6.49, 6.8, 28.39], [6.92, 9.41, 27.08]], "largest_force_eV_per_A": 0.023}, "notes_on_the_results": {"warnings": ["KNbO₃'s bare levels, and so the dipole, are those of its partly filled plane, and may be far from a real surface's. So may the line-up, where the crystals hardly bond.", "The joined cell has rearranged, moving an atom of O in HfO₂ by 2.2 Å and an atom of O in KNbO₃ by 2.4 Å, and another search could end elsewhere.", "The crystals have begun to react or mix, and the values include that. These atoms have lost at least half of their shortest bonds to their own crystal, and are bonded to the other: 1 O of HfO₂ (from Hf to Nb)."]}, "run_times": ["structure search with the learned potential PET-MAD and D3 (237 atoms): 805 s on 16 vCPUs (AMD EPYC).", "r²SCAN+rVV10 potentials and edges of a bulk crystal in our DFT code, 2 runs (3 to 5 atoms): 7 to 8 s each on 16 vCPUs (Intel Xeon).", "HSE06 band edges of a bulk crystal in our DFT code, 2 runs (3 to 5 atoms): 6 to 8 s each on 16 vCPUs (AMD EPYC, Intel Xeon).", "r²SCAN+rVV10 relaxation of a slab in our DFT code, 3 runs (105 to 237 atoms): 82 to 953 s each on 16 vCPUs (AMD EPYC, Intel Xeon).", "r²SCAN+rVV10 single point of a slab in our DFT code, 3 runs (105 to 237 atoms): 72 to 731 s each on 16 vCPUs (Intel Xeon)."]}